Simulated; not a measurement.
{"property": "local vibrational modes of a defect", "host": "monoclinic ZrO₂", "formula": "ZrO2", "defect": "Si on a site of Zr paired with a vacancy of O", "symbol": "Si_Zr–v_O", "charge": "+2", "space_group_of_the_host": "P2_1/c", "series": ["Local modes of Si on a site of Zr paired with another defect, in monoclinic ZrO₂", "Local modes of Si_Zr–v_O in monoclinic ZrO₂, by charge", "Local modes of Si_Zr–v_O(+2) across hosts"], "method": "Every value is calculated by DFT, and not measured, in the plane-wave PAW program VASP 6.6.1, and is in the meta-GGA r²SCAN unless it's under another method's name. The cell has 72 sites, on the lattice of r²SCAN in our DFT code, with one mean-value k-point, a cutoff of 500 eV and the PAW files O_GW_new, Si and Zr_sv_GW. Its charge has a uniform background, and its forces no correction for that. Each run began with a rough one in PBEsol, from neutral atoms, whose mismatch in charge can set off a BRMIX warning there. The form and spin that it starts from were the lowest at this charge in HSE06, in a search of many sites, shapes and spins in our DFT code, on an earlier build, in which this charge is stable for some Fermi levels. That leaves out states whose carrier spreads into the host's bands. Such a search misses a lower form in about 4% of cases. r²SCAN relaxed that start, and moved the light atom (Si#1) by ±0.02 Å along three axes. The other force constants began as the perfect supercell's in r²SCAN, with guessed springs for new bonds. Those that a local mode needs were then calculated, by further moves along it, until at least 95% of it lay along calculated moves. That analysis is by our own code. To compare methods, the screened hybrid HSE06 and the GGAs PBEsol and RPBE were each set to relax the defect in that cell, and to move it there along the highest of those modes, up to three (only the highest of a degenerate set), allowing for a small change in their shape. All keep that one lattice. Each method's own would change its values. There is no dispersion term, spin–orbit coupling, temperature or zero-point expansion of the lattice.", "lab_check": "For modes of heavier atoms, r²SCAN passed a check against 45 measured lines in semiconductors, with none in an oxide. It found no mode for one. Its harmonic values of the rest were 2.0% off on average and 9% at worst, and its changes between defects in one host were 8% off, with the right sign in 269 of the 270 that were over 3%. HSE06 was about 2% off, and PBEsol and RPBE 3 to 4% too low. Over both H and heavier atoms, 45 isotope shifts were 4.6% off. Most of the measured lines were read in abstracts, reviews and tables, and no mode in a gap of the host's bands was among them.", "known_error": "In 95 defects in oxides, nitrides and other crystals with wide gaps, a cell of about twice this size changed local modes by 0.5% on average and 2.6% at most, but for one that relaxed otherwise. A 2×2×2 k-mesh changed those of about 120 defects by 0.2% on average and 3% at most. Harder PAW files at 950 eV changed 115 defects' modes by 0.5% on average and 7% at most. Moving every atom changed three defects' by at most 0.2%. A mode near a band's edge can count as local in one cell and not in another, and one can be missed if it's weakly localised, above all in a gap, or if it lies mostly on a displaced neighbour. Under 1,000 cm⁻¹ HSE06's values, which come from its forces, are now and then rough. ", "definitions": "A local mode here lies outside the perfect crystal's phonon bands (over 1% above their top, or in a gap and 2.5% clear of them), and has at least 30% of its kinetic energy on the light atoms and their neighbours. The defect's other atoms may have modes of their own, which are given apart, and only where they were calculated and lie over 2% above the bands. The point group is that of the atoms within about 3 Å of the defect, to 0.05 Å. Modes that it makes degenerate are given as one, at their mean, since the cell's shape and its k-points can split them, and can lower the point group too. Wavenumbers are harmonic unless they're called anharmonic, and are for each element's commonest isotope. Whether a mode shows in infrared absorption or Raman scattering isn't calculated. A light atom's force constants and own wavenumbers are with every other atom held, along its three principal axes, and aren't lines of a spectrum. Its quartiles are those of the wavenumbers among which its kinetic energy along that axis is shared once all atoms move. Inside the host's bands these are rough, since they rest mostly on the perfect crystal's force constants, and are no sharp lines. A small v is a vacancy.", "structure_in_r²SCAN": {"shape": "One O lies between the sites, with 1 Si at 1.69 Å, 2 Zr at 2.16 to 2.70 Å and 3 O at 2.60 to 2.79 Å. One Si lies 0.31 Å from a 7-fold site of Zr, with 4 O at 1.66 to 1.69 Å. A 4-fold site of O is empty, 1.04 Å from the O and 2.45 Å from the Si. A 3-fold site of O is empty, 1.60 Å from the O and 2.20 Å from the Si. The two empty sites are 2.55 Å apart. Those two atoms are 1.69 Å apart.", "point_group": "C1", "atoms_Å": {"Si#1": "0.000 0.000 0.000", "O#2": "-1.238 0.930 -0.607", "O#3": "-0.838 -1.294 0.647", "O#4": "0.861 1.048 1.008", "O#5": "0.900 -0.763 -1.214"}, "largest_force_left_eV/Å": 0.009}, "electrons_in_r²SCAN": {"net_spin_μB": 0, "least_gap_within_one_spin_at_the_k_point_eV": 4.34, "energies_of_other_net_spins_above_it_unrelaxed_eV": {"2 μB": 4.37}}, "top_of_the_host's_phonon_bands_in_r²SCAN": "806 cm⁻¹, from the force constants of a perfect cell of 144 sites. Those lack the long-range field of the longest longitudinal optical waves, which may lie higher, or in a gap. Without that field a gap among the optical bands can also close, and a mode in it then isn't listed.", "local_modes": [{"r²SCAN_wavenumber_cm⁻¹": 848, "degeneracy": 1, "lies": "5% above the host's phonon bands, but so near them that the longest longitudinal optical waves, which the cell lacks, may reach it", "motion": "It mainly stretches O#2–Si#1.", "shares_of_its_kinetic_energy": {"O#2": 0.5, "Si#1": 0.2, "O#3": 0.16}, "moves_for_a_longest_of_1": {"Si#1": "0.46 -0.01 0.14", "O#2": "-0.73 0.49 -0.48", "O#3": "-0.29 -0.43 0.23", "O#4": "-0.03 -0.04 -0.02", "O#5": "0.03 -0.08 -0.13"}, "changes_of_bonds_with_those_moves": {"Si#1–O#2": 1.4, "Si#1–O#3": 0.73, "Si#1–O#4": -0.36}, "isotopes_in_r²SCAN": [{"change": "³⁰Si in place of ²⁸Si at Si#1", "wavenumber_cm⁻¹": 843, "shift_cm⁻¹": -5.5}, {"change": "¹⁸O in place of ¹⁶O at O#2", "wavenumber_cm⁻¹": 816, "shift_cm⁻¹": -32.3}], "by_method_cm⁻¹": {"r²SCAN": 848, "HSE06": 852, "PBEsol": 816, "RPBE": 825}, "methods'_range_as_%_of_their_mean": 4.4}, {"r²SCAN_wavenumber_cm⁻¹": 832, "degeneracy": 1, "lies": "3% above the host's phonon bands, but so near them that the longest longitudinal optical waves, which the cell lacks, may reach it", "shares_of_its_kinetic_energy": {"Si#1": 0.31, "O#3": 0.31, "O#2": 0.12, "O#5": 0.05, "O#4": 0.04}, "moves_for_a_longest_of_1": {"Si#1": "0.01 0.76 -0.07", "O#2": "0.44 -0.32 0.27", "O#3": "-0.51 -0.75 0.43", "O#4": "-0.18 -0.24 -0.19", "O#5": "0.18 -0.21 -0.28"}, "changes_of_bonds_with_those_moves": {"Si#1–O#2": -1.05, "Si#1–O#3": 1.62, "Si#1–O#4": -0.79, "Si#1–O#5": 0.68}, "isotopes_in_r²SCAN": [{"change": "³⁰Si in place of ²⁸Si at Si#1", "wavenumber_cm⁻¹": 824, "shift_cm⁻¹": -8.5}, {"change": "¹⁸O in place of ¹⁶O at O#3", "wavenumber_cm⁻¹": 817, "shift_cm⁻¹": -14.7}], "by_method_cm⁻¹": {"r²SCAN": 832, "HSE06": 838, "PBEsol": 803, "RPBE": 810}, "methods'_range_as_%_of_their_mean": 4.2}], "light_atoms_in_r²SCAN": [{"atom": "Si#1", "neighbours_Å": {"O#2": 1.663, "O#3": 1.672, "O#4": 1.689, "O#5": 1.693}, "principal_axes": [{"axis": "-0.39 -0.83 -0.40", "force_constant_eV/Å²": 37.2, "own_wavenumber_cm⁻¹": 602, "quartiles_cm⁻¹": [350, 520, 800]}, {"axis": "-0.88 0.47 -0.10", "force_constant_eV/Å²": 34.5, "own_wavenumber_cm⁻¹": 579, "quartiles_cm⁻¹": [280, 530, 770]}, {"axis": "-0.27 -0.31 0.91", "force_constant_eV/Å²": 30.4, "own_wavenumber_cm⁻¹": 543, "quartiles_cm⁻¹": [300, 500, 700]}]}], "bonds_by_method_Å": {"mean from Si#1 to O#2, O#3, O#4 and O#5": {"r²SCAN": 1.679, "HSE06": 1.676, "PBEsol": 1.693, "RPBE": 1.693}}, "host_crystal": {"primitive_cell_Å": ["5.1534 0.0000 -0.0098", "0.0000 5.2249 0.0000", "-0.8617 0.0000 5.2606"], "supercell_matrices": {"72 sites": [[-1, 1, 1], [-1, -1, 1], [1, 0, 2]]}}, "run_times": ["r²SCAN relaxation, force constants and local modes, in VASP, in the small cell (71 atoms): 4,632 s on 16 vCPUs (Intel Xeon).", "HSE06 relaxation and displacements, in VASP, in the small cell (71 atoms): 3,517 s on 32 vCPUs (AMD EPYC).", "PBEsol relaxation and displacements, in VASP, in the small cell (71 atoms): 647 s on 16 vCPUs (Intel Xeon).", "RPBE relaxation and displacements, in VASP, in the small cell (71 atoms): 889 s on 16 vCPUs (Intel Xeon).", "r²SCAN single point at another spin, in VASP, in the small cell (71 atoms): 252 s on 16 vCPUs (AMD EPYC)."]}